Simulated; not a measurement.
{"title": "Ordered monolayers of R–SiMe₂(NMe₂) (R = octyl) on α-quartz SiO₂(10-10) with 7.6 vicinal silanols per nm²", "method": "Plane-wave PAW DFT in VASP 6.6.1, at 0 K with no vibrations. rev-vdW-DF2 relaxed the structures, and r²SCAN+rVV10, optB88-vdW and BEEF-vdW are single points on those. The three vdW-DFs use VASP's recommended PAW datasets at 500 eV, and r²SCAN+rVV10 harder ones at 600 eV. The single points have real-space projectors, a dipole correction and on a metal a finer mesh of k-points than the relaxations. Smearing is Gaussian, of 0.15 eV on a metal and otherwise 0.03, and energies are extrapolated to none. At each density, rigid molecules with extended chains were packed from random starts, the learned potential PET-MAD-S with D3 relaxed and varied the best of those, and DFT relaxed the lowest few. The free molecule is the lowest of up to four conformers, with its chain extended.", "known_errors": "This kind of calculation missed our marks against measured monolayers, each of which was compared at its measured density, or else at the one with the lowest energy per molecule. For 33 layers the change of work function was off by 0.5 to 0.6 eV (69 to 87%, by the functional), mostly too negative, which is about as poor as guessing one value. Only 8 of those were measured from a clean face, and there rev-vdW-DF2 was off by 0.4 eV (56%). The tilts of 22 were off by 23° (109%), mostly too large. The thicknesses of 13 were off by 18%, and the densities of 18 by 19%, both mostly too small. The energies are unchecked. A second, harder search of 55 random layers found a packing over 0.1 eV lower for 3 of them, by up to 0.3 eV (16%). It moved their changes of work function, which depend strongly on the packing, by about 0.14 eV (12%) on average, and by up to 1.6 eV. Finer k-points moved 16 layers' energies by at most 0.02 eV (0.3% on average). The layer is a perfect crystal with at most three molecules in its cell, on a flat face. So small a cell can space the heads unevenly, which overstates a layer's crowding. A real layer has disordered chains, domains and pinholes, and may rebuild the face, as thiolates do on Cu, Ag and Au by binding adatoms. The search started from the stated form of the head, with acidic protons free to move, so another form may be lower. No barrier to forming the layer, or to its falling apart, was calculated. The energies leave out the entropy that a gas loses on binding, and any solvent, so they don't by themselves say which density forms. ", "face": {"name": "α-quartz SiO₂(10-10) with 7.6 vicinal silanols per nm²", "made": "The slab was cut from the bulk crystal, with six planes of Si. Its lowest layers are held at the bulk's places, and their cut bonds are capped with OH. Its top was annealed with the learned potential PET-MAD-S 1.6, and r²SCAN+rVV10 then chose among several forms. It keeps the lattice constants of r²SCAN+rVV10, and was relaxed again in each layer's own cell."}, "molecule": {"formula": "C₁₂H₂₉NSi", "smiles": "CN(C)[Si](C)(C)CCCCCCCC", "R": "octyl"}, "equation": "O–H* + R–SiMe₂(NMe₂) → O–SiMe₂R* + HNMe₂", "notation": "* marks what is on the face, and a negative energy is downhill from the clean face and the gas. A tilt is from the face's normal, and the thickness runs from the clean face's highest atom to each molecule's highest, both other than H, and is averaged over the cell's molecules. The change of work function is that of the vacuum level over the face, against that under the slab. It leaves out band bending.", "layers": [{"molecules_per_nm²": 2.55, "area_per_molecule_Å²": 39.3, "molecules_in_the_cell": 2, "k_points": "2×3", "energy_of_the_equation_per_molecule_eV": {"rev-vdW-DF2": -1.11, "r²SCAN+rVV10": -1.2, "optB88-vdW": -1.49, "BEEF-vdW": -1.06}, "energy_per_area_in_rev-vdW-DF2_eV_per_nm²": -2.8, "change_of_work_function_eV": {"rev-vdW-DF2": -1.09, "r²SCAN+rVV10": -1.09, "optB88-vdW": -1.1, "BEEF-vdW": -1.08}, "tilt_of_each_tail_degrees": [54, 48], "thickness_Å": 8.1, "gauche_bonds_within_the_cell's_tails": 0, "each_molecule's_bonds_to_the_face_Å": ["Si–O 1.72", "Si–O 1.69"], "packings_relaxed_with_the_potential": 80, "DFT's_other_packings_above_it_eV_per_molecule": [0.07, 0.23]}], "structure_of_one_layer": {"molecules_per_nm²": 2.55, "cell_Å": [[-5.923, 9.413, 0.0], [-6.86, -2.353, 0.0], [0.0, 0.0, 42.0]], "atoms_Å": ["Si -5.68 5.18 2.17 held", "O -4.28 5.78 2.73 held", "O -6.79 5.11 3.33 held", "O -6.19 8.20 3.90 held", "Si -10.38 3.68 4.12 held", "Si -7.38 4.08 4.43 held", "O -10.62 5.20 4.66", "O -4.08 4.99 5.23", "O -7.59 4.85 5.84", "Si -3.59 4.00 6.42", "O -6.38 6.92 6.95", "O -4.75 3.94 7.57", "O -10.87 4.57 8.12", "Si -5.60 7.17 8.36", "Si -5.30 2.90 8.70", "O -5.78 8.73 8.81", "O -6.25 6.15 1.00 held", "H -7.20 6.33 1.06 held", "O -5.23 3.72 1.61 held", "H -5.88 3.17 1.15 held", "O -6.25 6.31 9.57", "H -6.03 5.35 9.67", "O -5.55 3.74 10.06", "Si -8.28 0.48 2.17 held", "O -6.88 1.07 2.73 held", "O -2.52 2.76 3.33 held", "O -8.79 3.49 3.90 held", "Si -6.12 1.33 4.12 held", "Si -3.12 1.72 4.43 held", "O -6.36 2.84 4.66", "O -6.67 0.29 5.25", "O -3.34 2.49 5.84", "Si -6.16 -0.70 6.43", "O -9.04 2.17 7.04", "O -7.31 -0.76 7.59", "O -6.67 2.18 8.19", "Si -8.27 2.45 8.45", "Si -0.93 0.52 8.72", "O -8.44 4.01 8.88", "O -8.85 1.44 1.00 held", "H -2.94 3.98 1.06 held", "O -0.97 1.36 1.61 held", "H -1.61 0.82 1.15 held", "O -8.84 1.54 9.68", "H -1.63 2.99 9.84", "O -0.89 1.32 10.16", "Si -9.94 7.54 2.17 held", "O -8.54 8.13 2.73 held", "O -11.05 7.46 3.33 held", "O -4.53 1.14 3.90 held", "Si -7.78 8.39 4.12 held", "Si -11.64 6.43 4.43 held", "O -2.10 0.49 4.67", "O -8.35 7.34 5.23", "O -11.83 7.22 5.84", "Si -7.81 6.36 6.41", "O -4.75 -0.13 7.06", "O -8.93 6.31 7.58", "O -2.40 -0.08 8.36", "Si -4.00 0.17 8.47", "Si -9.49 5.23 8.69", "O -4.20 1.72 8.94", "O -4.59 -0.91 1.00 held", "H -5.53 -0.73 1.06 held", "O -9.49 6.07 1.61 held", "H -10.14 5.53 1.15 held", "O -4.57 -0.82 9.66", "H -5.51 -0.74 9.91", "O -9.68 5.98 10.12", "H -9.91 6.94 10.06", "Si -7.76 -1.64 11.78", "C -8.85 -3.15 11.84", "C -8.32 -0.21 12.84", "C -6.01 -2.13 12.24", "C -5.85 -2.82 13.61", "C -4.37 -3.10 13.90", "C -4.10 -3.93 15.16", "C -2.60 -4.01 15.47", "C -2.23 -5.06 16.52", "C -0.73 -5.10 16.82", "C -0.36 -6.18 17.84", "H -8.83 -3.58 12.85", "H -9.90 -2.93 11.59", "H -8.49 -3.93 11.14", "H -7.60 0.63 12.79", "H -9.30 0.19 12.55", "H -8.37 -0.52 13.90", "H -5.35 -1.24 12.21", "H -5.63 -2.82 11.46", "H -6.28 -2.19 14.42", "H -6.42 -3.76 13.62", "H -3.84 -2.13 13.99", "H -3.93 -3.61 13.03", "H -4.64 -3.51 16.03", "H -4.50 -4.95 15.01", "H -2.05 -4.22 14.54", "H -2.25 -3.02 15.81", "H -2.79 -4.87 17.45", "H -2.56 -6.06 16.17", "H -0.18 -5.26 15.88", "H -0.41 -4.11 17.19", "H 0.72 -6.19 18.04", "H -0.87 -6.01 18.80", "H -0.65 -7.18 17.47", "Si -5.80 3.66 11.74", "C -4.84 5.09 12.46", "C -7.64 3.79 12.07", "C -5.15 2.01 12.36", "C -4.99 2.02 13.89", "C -4.34 0.75 14.46", "C -3.59 0.99 15.78", "C -2.68 -0.17 16.18", "C -1.63 0.21 17.23", "C -0.66 -0.93 17.55", "C 0.48 -0.49 18.47", "H -5.14 6.03 11.96", "H -5.04 5.20 13.53", "H -3.76 4.97 12.31", "H -7.83 3.63 13.14", "H -8.05 4.77 11.78", "H -8.19 3.01 11.51", "H -4.18 1.80 11.88", "H -5.83 1.19 12.04", "H -4.36 2.88 14.17", "H -5.97 2.19 14.38", "H -3.61 0.37 13.72", "H -5.09 -0.05 14.58", "H -2.98 1.90 15.66", "H -4.31 1.22 16.59", "H -3.29 -1.02 16.55", "H -2.15 -0.54 15.28", "H -1.05 1.08 16.85", "H -2.12 0.56 18.15", "H -1.22 -1.76 18.02", "H -0.24 -1.32 16.61", "H 1.18 -1.32 18.68", "H 1.07 0.33 18.01", "H 0.10 -0.13 19.44"]}, "run_times": ["rev-vdW-DF2 relaxation of a molecule in VASP, with the learned potential PET-MAD-S choosing the steps, 4 runs (43 atoms): 405 to 724 s each on 32 vCPUs (AMD EPYC).", "single points of a molecule in VASP, in rev-vdW-DF2, optB88-vdW, BEEF-vdW (43 atoms): 552 s on 32 vCPUs (AMD EPYC).", "single points of a molecule in VASP, in r²SCAN+rVV10 (43 atoms): 571 s on 32 vCPUs (AMD EPYC).", "rev-vdW-DF2 relaxation of a molecule in VASP, with the learned potential PET-MAD-S choosing the steps (10 atoms): 458 s on 8 vCPUs (AMD EPYC).", "single points of a molecule in VASP, in rev-vdW-DF2, optB88-vdW, BEEF-vdW (10 atoms): 708 s on 8 vCPUs (AMD EPYC).", "single points of a molecule in VASP, in r²SCAN+rVV10 (10 atoms): 599 s on 8 vCPUs (AMD EPYC).", "search over packings with the learned potential PET-MAD-S and D3 (138 atoms): 877 s on 32 vCPUs (Intel Xeon).", "rev-vdW-DF2 relaxation in VASP, with the learned potential PET-MAD-S choosing the steps, 6 runs (72 to 138 atoms): 352 to 1,125 s each on 32 vCPUs (AMD EPYC, Intel Xeon).", "single points in VASP, in rev-vdW-DF2, optB88-vdW, BEEF-vdW, 2 runs (72 to 138 atoms): 464 to 684 s each on 32 vCPUs (AMD EPYC, Intel Xeon).", "single points in VASP, in r²SCAN+rVV10, 2 runs (72 to 138 atoms): 1,018 to 1,034 s each on 32 vCPUs (Intel Xeon).", "single points in VASP, in rev-vdW-DF2, with spin (138 atoms): 849 s on 32 vCPUs (AMD EPYC)."]}